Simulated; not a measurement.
{"material": "amorphous Si₅₄Al₄₆ oxide", "family": "silicate, aluminate and oxynitride glasses", "design": {"Al": 46, "Mg": 0, "Sr": 0, "La": 0, "Y": 0, "Sc": 0, "Ta": 0, "Ti": 0, "nitrogen": 0}, "nominal_atomic_percent": {"Si": 19.5, "Al": 16.61, "O": 63.9}, "method": "One small cell of this glass, which a learned potential quenched from the melt. r²SCAN in the DFT code relaxed the atoms without spin, in a cell whose volume the potential had set, and HSE06 was run on the result. A gap lies between a cell's highest filled and lowest empty levels at Γ, so tail and defect states count. The formation energy is from the elements' crystals and O₂ and N₂ molecules, with no correction. The quench is many orders of magnitude faster than any real melt's, and the glass has no hydrogen or pores, so a deposited film may be denser or lighter. This composition may crystallise or unmix when it is really melted.", "check_against_measurements": "None of these values has been checked against measurements.", "atoms_in_the_cell": {"Al": 14, "O": 53, "Si": 16}, "shows_crystalline_order": false, "formation_energy_ev_per_atom": -2.975, "r2scan_gap_ev": 4.6, "hse06_gap_ev": 5.712, "relaxation": {"converged": true, "steps": 6, "energy_change_ev": -0.074, "largest_force_left_ev_per_angstrom": 0.034}, "structure_from_the_learned_potential": {"cubic_cell_side_angstrom": 10.438, "positions_angstrom": {"Al": [[2.462, 5.396, 9.777], [2.513, 0.87, 7.12], [10.283, 0.03, 3.911], [9.383, 9.895, 0.57], [0.936, 8.702, 2.148], [10.143, 5.591, 3.486], [0.128, 7.158, 9.824], [9.13, 5.155, 6.038], [6.141, 10.205, 10.401], [4.32, 6.48, 3.983], [2.655, 3.975, 4.021], [3.642, 3.916, 7.065], [7.919, 4.331, 1.804], [4.258, 3.949, 1.592]], "O": [[6.084, 2.729, 8.931], [9.518, 0.981, 10.233], [5.072, 9.199, 0.823], [6.277, 7.377, 8.828], [6.137, 1.214, 6.694], [8.15, 2.862, 2.696], [10.322, 3.168, 8.969], [5.465, 3.625, 6.018], [3.886, 2.095, 7.605], [0.854, 5.691, 0.144], [6.707, 1.255, 0.624], [9.614, 5.058, 1.869], [1.287, 4.763, 3.027], [9.307, 6.577, 4.966], [7.087, 6.941, 0.801], [2.633, 4.343, 0.832], [3.972, 4.912, 3.12], [7.713, 7.992, 3.208], [0.363, 3.007, 1.013], [2.193, 9.971, 8.239], [2.301, 4.302, 8.33], [2.633, 8.38, 1.755], [7.737, 2.527, 5.244], [3.023, 10.394, 5.697], [5.153, 7.491, 2.662], [4.066, 10.244, 3.005], [1.677, 8.258, 6.316], [5.351, 0.16, 8.916], [4.013, 6.158, 9.817], [4.933, 5.398, 7.565], [10.034, 1.67, 4.246], [1.525, 7.299, 8.773], [5.42, 1.676, 4.166], [0.118, 8.539, 0.45], [10.361, 7.419, 3.029], [0.031, 4.663, 6.959], [9.292, 9.324, 4.784], [7.537, 5.19, 6.68], [8.241, 3.344, 0.117], [10.041, 10.054, 2.211], [5.974, 3.944, 0.896], [8.918, 7.053, 9.283], [2.837, 2.241, 3.896], [7.057, 5.487, 2.831], [4.246, 2.226, 1.815], [1.38, 2.212, 7.045], [7.751, 9.236, 10.285], [5.566, 6.208, 5.145], [3.87, 7.878, 7.811], [9.471, 4.239, 4.518], [1.376, 9.529, 3.872], [3.326, 7.852, 4.383], [2.888, 4.499, 5.633]], "Si": [[8.875, 2.747, 4.105], [0.856, 3.553, 7.745], [6.012, 5.194, 6.27], [6.655, 2.725, 0.025], [0.884, 4.511, 1.378], [2.429, 9.019, 5.057], [9.105, 7.931, 4.059], [4.781, 6.783, 8.565], [6.749, 6.983, 2.375], [2.301, 8.403, 7.831], [4.124, 8.897, 2.061], [9.737, 2.548, 10.311], [4.089, 1.447, 3.215], [6.189, 2.218, 5.447], [5.375, 1.502, 8.081], [7.534, 7.611, 9.846]]}}, "structure_relaxed_by_dft": {"cubic_cell_side_angstrom": 10.438, "positions_angstrom": {"Al": [[2.442, 5.431, 9.769], [2.506, 0.864, 7.148], [10.276, 0.031, 3.92], [9.392, 9.889, 0.577], [0.949, 8.703, 2.159], [10.131, 5.592, 3.493], [0.121, 7.163, 9.816], [9.111, 5.147, 6.035], [6.139, 10.208, 10.385], [4.329, 6.503, 3.989], [2.663, 3.972, 4.027], [3.623, 3.905, 7.059], [7.908, 4.326, 1.804], [4.267, 3.964, 1.586]], "O": [[6.079, 2.718, 8.94], [9.529, 0.975, 10.244], [5.085, 9.181, 0.804], [6.271, 7.373, 8.833], [6.115, 1.219, 6.678], [8.155, 2.859, 2.698], [10.331, 3.151, 8.97], [5.428, 3.633, 5.983], [3.88, 2.102, 7.627], [0.829, 5.686, 0.138], [6.71, 1.252, 0.613], [9.601, 5.071, 1.873], [1.278, 4.763, 3.032], [9.286, 6.562, 4.942], [7.101, 6.931, 0.803], [2.629, 4.359, 0.829], [3.977, 4.917, 3.127], [7.753, 7.997, 3.18], [0.363, 3.011, 1.03], [2.201, 9.957, 8.262], [2.292, 4.309, 8.332], [2.648, 8.372, 1.738], [7.722, 2.547, 5.246], [3.01, 10.395, 5.724], [5.168, 7.508, 2.669], [4.057, 10.266, 2.956], [1.676, 8.259, 6.331], [5.348, 0.154, 8.901], [4.026, 6.138, 9.825], [4.927, 5.386, 7.561], [10.022, 1.665, 4.269], [1.552, 7.274, 8.793], [5.422, 1.7, 4.134], [0.12, 8.532, 0.452], [10.387, 7.415, 3.046], [0.024, 4.686, 6.975], [9.305, 9.317, 4.807], [7.52, 5.17, 6.681], [8.253, 3.338, 0.119], [10.037, 10.04, 2.223], [6.012, 3.953, 0.902], [8.911, 7.049, 9.27], [2.848, 2.25, 3.859], [7.048, 5.486, 2.839], [4.276, 2.239, 1.781], [1.379, 2.218, 7.026], [7.749, 9.235, 10.275], [5.565, 6.218, 5.156], [3.869, 7.862, 7.813], [9.479, 4.222, 4.524], [1.378, 9.529, 3.883], [3.326, 7.858, 4.406], [2.85, 4.495, 5.641]], "Si": [[8.866, 2.74, 4.11], [0.853, 3.556, 7.743], [5.997, 5.181, 6.262], [6.669, 2.723, 0.023], [0.881, 4.517, 1.382], [2.425, 9.026, 5.077], [9.127, 7.941, 4.064], [4.779, 6.772, 8.566], [6.767, 6.99, 2.383], [2.304, 8.397, 7.838], [4.138, 8.903, 2.049], [9.751, 2.538, 10.323], [4.099, 1.461, 3.179], [6.171, 2.226, 5.429], [5.375, 1.498, 8.079], [7.531, 7.612, 9.843]]}}, "run_times": ["a learned potential's quench at 7 K/ps in LAMMPS, 4 melts to a run, 4 runs (399 atoms): 3,415 to 3,713 s each on 4 vCPUs (AMD EPYC).", "a learned potential's quench of 6 small cells in LAMMPS (83 atoms): 221 s on 4 vCPUs (AMD EPYC).", "r²SCAN relaxation, 6 runs (78 to 83 atoms): 29 to 49 s each on 16 vCPUs (Intel Xeon).", "r²SCAN single point, 6 runs (78 to 83 atoms): 7 to 13 s each on 16 vCPUs (Intel Xeon).", "HSE06 single point, 6 runs (78 to 83 atoms): 17 to 33 s each on 16 vCPUs (Intel Xeon)."]}